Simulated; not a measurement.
{"material": "Pm-3m TbMg(110) on Pnma GdScO₃(100)", "family": "metals on semiconductors and insulators", "design": {"substrate": "GdScO3", "film": "TbMg", "fit": 1}, "method": "One abrupt interface between two stoichiometric slabs in vacuum, at 0 K, with the film strained to the substrate. Indices are on the axes of each space group's standard setting. Each crystal was relaxed beforehand in r²SCAN+rVV10 in VASP. The learned potential PET-MAD ranked its faces and endings, and with D3 chose the arrangement, and but for magnetic metals and some other magnets set the film's thinning and inner displacements and each slab's far face, which DFT holds as they are. r²SCAN+rVV10 in our DFT code (PAW, 480 eV, dipole correction) relaxed up to 6 Å on each side of the interface, and the same atoms of each slab alone, for up to three pairs of endings. The values are those of the pair with the highest work of separation less the cost of its two cuts, which is the potential's less what the bare slabs gain in DFT. Band edges are those of the unstrained bulk crystals in HSE06, plus any spin–orbit shift from r²SCAN in VASP, lined up by the atoms' potentials in each slab's middle, and followed to the interface along any field there.", "check_against_measurements": {"summary": "The barriers were compared with published measurements on 249 pairs, whatever face was measured and with a pair's two barriers related by its measured gap, and were 0.45 eV off for electrons and 0.53 for holes (root mean square), with the largest misses on wide gaps. Their differences between two substrates under one metal beat predicting none, though for electrons only narrowly without the gaps of over 5 eV, but those between two metals on one substrate didn't: they were 0.44 eV off against 0.38, though 70% of those measured at 0.2 eV or more had the right sign. The works were compared with those of 62 pairs, mostly from liquid drops on ceramics or glass and then raised by 28% (the median by which the solid metals' calculated surface energies exceed their liquids' measured surface tensions), and were 0.76 J/m² too high on average, most of all on nitrides, SiC and diamond, and their differences were worse than predicting none (1.04 against 0.54 J/m²). The dipole is unchecked. Where two metals' barriers were calculated to differ by 0.65 eV or more, the measured difference was typically a third of that, so a ranking of metals is the calculation's, and may not hold in real contacts. The 25 electron barriers that were calculated at 0.6 eV or less, with 1.5 eV or more for holes, were 0.5 eV too low on average. About a fifth of the library was added after this comparison: most of its magnets, ordered alloys and semimetals, every crystal of over 24 atoms, and those with Pr, Nd or a noble gas. Eleven electron barriers with those metals, seven of them Cr's, were then 0.77 eV off, or 0.43 without Cr on BN, which was 2.2 eV too low. Three more were stopped unfinished.", "properties": {"electron barrier": {"bar": "missed, with an error in a change of substrate of 0.63 eV, against a bar of 0.40 and 1.31 for predicting no change", "least_change_taken_as_resolved": "0.65 eV"}, "hole barrier": {"bar": "missed, with an error in a change of substrate of 0.80 eV, against a bar of 0.40 and 1.71 for predicting no change", "least_change_taken_as_resolved": "0.8 eV"}}, "failed": {"a barrier's change between two metals on one substrate": "an error of 0.44 eV, against a bar of 0.40 and 0.38 for predicting no change", "work of separation": "an error in a change of 1.04 J/m², against a bar of 0.45 and 0.54 for predicting no change"}}, "known_limit": "Against measurements of liquid metals on crystals with a gap, this method's works of separation did worse than predicting no change. They are those of ideal, clean faces, and can be many times the measured ones, above all on diamond, SiC and nitrides. Where our DFT code holds a lanthanide's 4f shell in the core, it uses pslibrary's PAW files with an added f projector. That projector was set by agreement with VASP, so a repeat in VASP isn't wholly independent.", "warnings": ["The 4f electrons of Gd and Tb are held in the core, as for a trivalent atom, by pslibrary's PAW files with an added f projector that was set by agreement with VASP.", "Nothing tests how far the two crystals would react in time, or whether this interface could be grown. Other faces, endings or oxygen contents can give very different values."], "substrate": {"formula": "GdScO3", "space_group": "Pnma", "lattice_lengths_A": [5.74, 7.91, 5.451], "face": "(100)", "cells_in_the_ending": 1, "outer_planes_before_relaxing": "O₂, GdO at 0.8 Å, Sc₂O at 1.2 Å, Gd at 1.5 Å", "on_the_relaxed_bare_face": "each element's outermost atom lies at a depth of 0.0 Å for O, 0.7 Å for Gd and 0.9 Å for Sc", "hse06_gap_eV": 6.28, "r2scan_rvv10_gap_without_spin_orbit_coupling_eV": 5.03, "spin_orbit_coupling_included": true, "bare_ionisation_energy_eV": 7.05, "bare_electron_affinity_eV": 0.76}, "film": {"formula": "TbMg", "space_group": "Pm-3m", "lattice_lengths_A": [3.788, 3.788, 3.788], "face": "(110)", "cells_in_the_ending": 1, "outer_planes_before_relaxing": "TbMg, TbMg at 2.7 Å", "on_the_relaxed_bare_face": "each element's outermost atom lies at a depth of 0.0 Å for Mg and 0.2 Å for Tb", "note": "The lattice lengths are the unstrained crystal's, and the bare levels the strained film's.", "bare_work_function_eV": 3.58}, "fit": "2 cells of TbMg(110) on 1 of GdScO₃(100), with [1-10] along [001], in 43.1 Å² and 90 atoms; the film is strained by +4.4% and +1.8% in the plane and −1.7% along its normal", "values": {"electron_barrier_eV": 1.63, "hole_barrier_eV": 4.65, "work_of_separation_J_per_m2": 2.02, "shortest_distance_across_A": 2.17, "interface_dipole_eV": 1.19}, "standard_errors": {}, "definitions": {"electron_barrier_eV": "The substrate's conduction edge less the Fermi level.", "hole_barrier_eV": "The Fermi level less the substrate's valence edge.", "work_of_separation_J_per_m2": "The energy to part the interface into two relaxed slabs, with the film still strained.", "shortest_distance_across_A": "The shortest distance between an atom of the substrate and one of the film.", "interface_dipole_eV": "How far joining raises the film's levels against the substrate's, from where a common vacuum level puts them."}, "search": ["the learned potential PET-MAD, with D3's dispersion, relaxed 32 placings, and has a work of separation of 2.07 J/m² for this one", "GdScO₃ ends, before relaxing and in one cell of its face, in O₂, GdO at 0.8 Å, Sc₂O at 1.2 Å, Gd at 1.5 Å", "TbMg ends, before relaxing and in one cell of its face, in TbMg, TbMg at 2.7 Å", "the potential has no spin, and was given Y in place of Gd and Y in place of Tb"], "other_endings": [], "bonding": "shortest distance across 2.17 Å (Tb–O, the film's atom first); contacts within 1.17 times their covalent radii and 0.7 Å of both atoms' shortest: Tb–O 4.6 per nm² at 2.17 Å, Mg–O 2.3 per nm² at 2.20 Å, Mg–Sc 4.6 per nm² at 3.52 Å, Mg–Gd 2.3 per nm² at 3.53 Å", "structure": {"cell_A": [[5.451, 0.0, 0.0], [0.0, 7.91, 0.0], [0.0, 0.0, 44.8]], "symbols": "O O Gd O Sc Sc O Gd O O O O Gd O Sc Sc O Gd O O O O Gd O Sc Sc O Gd O O O O Gd O Sc Sc O Gd O O O O Gd O Sc Sc O Gd O O O O Gd O Sc Sc O Gd O O O O Gd O Sc Sc O Gd O O Tb Mg Tb Mg Tb Mg Tb Mg Tb Mg Tb Mg Tb Mg Tb Mg Tb Mg Tb Mg", "substrate_atoms": 70, "positions_from_the_learned_potential_A": [[3.46, 3.82, 6.75], [3.46, 0.14, 6.76], [2.82, 5.93, 7.43], [0.58, 1.98, 7.2], [5.28, 0.12, 7.61], [5.28, 3.84, 7.61], [4.93, 5.93, 7.77], [2.66, 1.98, 7.75], [1.58, 4.5, 8.7], [1.58, 7.36, 8.7], [4.43, 3.44, 9.35], [4.43, 0.51, 9.35], [0.15, 5.93, 10.02], [2.0, 1.98, 10.02], [2.69, 0.02, 10.38], [2.69, 3.94, 10.38], [3.4, 5.93, 10.62], [5.34, 1.98, 10.77], [1.07, 4.5, 11.53], [1.07, 7.37, 11.53], [3.77, 3.44, 12.12], [3.77, 0.51, 12.12], [2.63, 5.93, 12.88], [0.68, 1.98, 12.93], [0.0, 0.0, 13.23], [0.0, 3.95, 13.23], [4.77, 5.93, 13.53], [2.83, 1.98, 13.59], [1.68, 4.47, 14.35], [1.68, 7.4, 14.35], [4.41, 3.44, 14.99], [4.41, 0.51, 14.99], [0.1, 5.93, 15.75], [2.05, 1.98, 15.8], [2.73, 0.0, 16.1], [2.73, 3.95, 16.1], [3.41, 5.93, 16.4], [5.35, 1.98, 16.46], [1.04, 4.47, 17.22], [1.04, 7.4, 17.22], [3.77, 3.44, 17.86], [3.77, 0.51, 17.86], [2.63, 5.93, 18.62], [0.68, 1.98, 18.67], [0.0, 0.0, 18.97], [0.0, 3.95, 18.97], [4.77, 5.93, 19.27], [2.83, 1.98, 19.33], [1.68, 4.47, 20.09], [1.68, 7.4, 20.09], [4.4, 3.42, 20.72], [4.4, 0.53, 20.72], [0.12, 5.93, 21.44], [2.06, 1.98, 21.6], [2.74, 7.89, 21.79], [2.74, 3.98, 21.79], [3.46, 5.93, 22.15], [5.33, 1.98, 22.15], [1.06, 4.52, 22.96], [1.06, 7.34, 22.96], [3.84, 3.47, 23.53], [3.84, 0.48, 23.53], [2.66, 5.93, 24.27], [0.55, 1.98, 24.35], [0.02, 7.86, 24.69], [0.03, 4.0, 24.69], [4.76, 5.93, 25.21], [2.68, 1.98, 24.7], [1.92, 4.21, 25.54], [1.92, 7.64, 25.54], [2.3, 7.91, 37.91], [5.03, 1.98, 38.05], [5.02, 7.91, 35.44], [2.3, 1.98, 35.38], [2.3, 7.91, 32.78], [5.02, 1.98, 32.78], [5.0, 7.88, 30.12], [2.3, 1.98, 30.25], [2.22, 0.06, 27.63], [4.82, 1.98, 27.51], [2.3, 3.95, 37.91], [5.03, 5.93, 38.05], [5.02, 3.95, 35.44], [2.3, 5.93, 35.38], [2.3, 3.95, 32.78], [5.02, 5.93, 32.78], [5.0, 3.98, 30.12], [2.27, 5.93, 30.19], [2.21, 3.9, 27.63], [4.88, 5.93, 27.36]], "relaxed_positions_A": [[3.46, 3.82, 6.75], [3.46, 0.14, 6.76], [2.82, 5.93, 7.43], [0.58, 1.98, 7.2], [5.28, 0.12, 7.61], [5.28, 3.84, 7.61], [4.93, 5.93, 7.77], [2.66, 1.98, 7.75], [1.58, 4.5, 8.7], [1.58, 7.36, 8.7], [4.43, 3.44, 9.35], [4.43, 0.51, 9.35], [0.15, 5.93, 10.02], [2.0, 1.98, 10.02], [2.69, 0.02, 10.38], [2.69, 3.94, 10.38], [3.4, 5.93, 10.62], [5.34, 1.98, 10.77], [1.07, 4.5, 11.53], [1.07, 7.37, 11.53], [3.77, 3.44, 12.12], [3.77, 0.51, 12.12], [2.63, 5.93, 12.88], [0.68, 1.98, 12.93], [0.0, 0.0, 13.23], [0.0, 3.95, 13.23], [4.77, 5.93, 13.53], [2.83, 1.98, 13.59], [1.68, 4.47, 14.35], [1.68, 7.4, 14.35], [4.41, 3.44, 14.99], [4.41, 0.51, 14.99], [0.1, 5.93, 15.75], [2.05, 1.98, 15.8], [2.73, 0.0, 16.1], [2.73, 3.95, 16.1], [3.41, 5.93, 16.4], [5.35, 1.98, 16.46], [1.04, 4.47, 17.22], [1.04, 7.4, 17.22], [3.77, 3.44, 17.86], [3.77, 0.51, 17.86], [2.63, 5.93, 18.62], [0.68, 1.98, 18.67], [0.0, 0.0, 18.97], [0.0, 3.95, 18.97], [4.77, 5.93, 19.27], [2.83, 1.98, 19.33], [1.68, 4.47, 20.09], [1.68, 7.4, 20.09], [4.4, 3.44, 20.7], [4.4, 0.51, 20.7], [0.12, 5.93, 21.48], [2.08, 1.98, 21.61], [2.74, 7.89, 21.83], [2.74, 3.97, 21.83], [3.42, 5.93, 22.13], [5.33, 1.98, 22.2], [1.06, 4.48, 22.97], [1.06, 7.39, 22.97], [3.86, 3.5, 23.55], [3.86, 0.45, 23.55], [2.68, 5.93, 24.33], [0.55, 1.98, 24.38], [0.05, 7.88, 24.76], [0.05, 3.99, 24.76], [4.8, 5.93, 25.21], [2.69, 1.98, 24.77], [1.92, 4.2, 25.59], [1.92, 7.66, 25.59], [2.22, 7.91, 38.02], [4.95, 1.98, 38.16], [4.94, 7.91, 35.55], [2.22, 1.98, 35.49], [2.22, 7.91, 32.89], [4.94, 1.98, 32.89], [5.0, 7.87, 30.21], [2.32, 1.98, 30.34], [2.25, 0.04, 27.71], [4.84, 1.98, 27.58], [2.22, 3.95, 38.02], [4.95, 5.93, 38.16], [4.94, 3.95, 35.55], [2.22, 5.93, 35.49], [2.22, 3.95, 32.89], [4.94, 5.93, 32.89], [5.0, 3.99, 30.21], [2.26, 5.93, 30.3], [2.25, 3.91, 27.71], [4.93, 5.93, 27.4]], "largest_force_eV_per_A": 0.038}, "run_times": ["structure search with the learned potential PET-MAD and D3 (90 atoms): 139 s on 16 vCPUs (AMD EPYC).", "r²SCAN+rVV10 potentials and edges of a bulk crystal in our DFT code (20 atoms): 10 s on 16 vCPUs (AMD EPYC).", "HSE06 band edges of a bulk crystal in our DFT code (20 atoms): 62 s on 60 vCPUs (AMD EPYC).", "r²SCAN+rVV10 relaxation of a slab in our DFT code, 2 runs (70 to 90 atoms): 206 to 1,695 s each on 16 vCPUs (AMD EPYC).", "r²SCAN+rVV10 single point of a slab in our DFT code, 2 runs (70 to 90 atoms): 128 to 596 s each on 16 vCPUs (AMD EPYC).", "r²SCAN+rVV10 relaxation of a slab in our DFT code (20 atoms): 18 s on 16 vCPUs (AMD EPYC).", "r²SCAN+rVV10 single point of a slab in our DFT code (20 atoms): 30 s on 16 vCPUs (AMD EPYC)."]}